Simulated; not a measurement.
{"film": "amorphous Al–Sn–Zn oxide (Al:Sn:Zn = 1:2:4)", "defect": "an oxygen vacancy", "series": "Oxygen vacancies in amorphous Al–Sn–Zn oxide (Al:Sn:Zn = 1:2:4), from site to site", "method": "Plane-wave PAW DFT in our DFT code, at the one k-point (¼, ¼, ¼) and at the film's own fixed lattice. r²SCAN found the structures, with the middle of a smooth cutoff at 330 eV in the searches and then at 540 eV. HSE06, DD-PBE0 and HISS are single points at those structures, at 510 eV. DD-PBE0 has 1/ε∞ = 0.287 of exact exchange, by the film's calculated ε∞, and HISS is a double range-separated hybrid. An even number of electrons was relaxed without spin, and then tested for a lower magnetic state in r²SCAN, but in the hybrids only at saddles with a narrow gap. \"HSE06, relaxed\" is no single point, but has each structure converged again in HSE06. At each charge DFT relaxed starting structures about the site, and for a full shell that stayed there a learned potential proposed more. The lowest form at the site was taken, which needn't be the lowest in the cell. Where hops were searched, it then settled, step by step, into any lower minimum that it reaches with its electrons kept, either over less than 0.2 eV or, if that minimum is no hop away, by a way no higher than its lowest hop. Values are for the settled form unless they say otherwise. A vacancy lies at that O site of the perfect film which is left over when all O are matched to those by the least movement, so it can move while trapped electrons stay on some of the same metals. An ionised one often settles at another site, and its main level then includes that move. Annealing, which wasn't done, would let an ionised one find lower sites and the glass close up further about it, and so raise its levels. Where no other start held two electrons, some moved metals or an O by 1 to 3 Å to make room for them, and how fast such a form arises is unknown. A hop moves an O or H by over 1.5 Å to another site, or changes what an H is bonded to. It keeps any trapped electrons at every minimum and saddle on its way, and in r²SCAN has a barrier back of at least 0.15 eV. Its barrier is r²SCAN's highest saddle over the start, with no zero-point energy or correction for images. Where it has several, those within 0.1 eV of that one were tested too, and some lower ones, as where its prefactor is large. Its rate adds the waiting time over any of them that lengthens the wait by a quarter or more in some method. An untested one may still be the slowest. A rate is along that one way, and counts no time in any minimum but the start. A hop's end may fall further. A single hop may be undone, so these aren't the activation energies of diffusion. Climbing-image nudged elastic bands (NEBs) ran towards the likeliest neighbouring minima. A saddle was sought at each hump, and any that converged was relaxed down both sides, until saddles, or NEBs with no hump, joined the two ends, or a few rounds had run. The lowest hops found are given, with each sort of end in turn. Rates are from harmonic transition-state theory with quantum modes and no thermal expansion, times Skodje and Truhlar's tunnelling factor for a parabolic barrier. A prefactor is one saddle's rate divided by exp(−barrier/kT), so it includes the zero-point energy, which the barrier leaves out. Every method's rate has r²SCAN's prefactor, in which any other mode within 15 cm⁻¹ of zero counts as 15. The modes are the whole cell's, at the lower cutoff. Structures and charges are r²SCAN's. A metal counts as bonded to O and to H within 2.35 and 2.2 Å for Al, 2.6 and 2.35 Å for Sn and 2.5 and 2.25 Å for Zn. A bond to O is broken or made if it passes that by 0.15 Å on both sides. Coordinates are in Å from the O, the vacant site, the H or the middle of two H.", "film's_making": "The film is modelled by 6 cubic and periodic cells of 165 atoms, with no surface and no hydrogen of their own. They're fully oxidised (Al at +3, Sn at +4, Zn at +2), so no cation dopes them, and they have no carriers. A learned potential cooled each from a melt, at 30 K/ps from 1,900 to 700 K, at no pressure. Its cations began mixed at random, and cells so small can't show whether they would separate. r²SCAN relaxed the cells to zero pressure, though a cube keeps a shear stress, mostly of 1 to 2 GPa, and aged them: it put a vacancy (neutral, and +2) or a proton at each O, or a hydride beside each metal atom, relaxed, undid that and relaxed again, and kept forms that were over 0.04 eV lower with no O–O or metal–metal bond. A wider search can still find lower ones. A sputtered or ALD film isn't made so, and its structure may differ.", "known_errors": "A random sample of defects was repeated, across some tens of amorphous oxides of In or Sn with various other cations. At the same structures, 55 r²SCAN barriers differed in VASP by 0.04 eV (root mean square; 5% of their mean). Against the RPA at the same structures, 227 barriers differed by 14% of their mean in r²SCAN, 8% in HSE06, 7% in DD-PBE0 and 18% in HISS (root mean squares). On average r²SCAN's were 7% lower, and HISS's 7% higher. The following tests are of the same methods in amorphous In–Ga–Zn oxides, and not in this film. At 34 sites r²SCAN's search was repeated with twice the effort and another seed. Of their 50 lowest barriers, 37 stayed within 0.05 eV. The rest moved by a median of 24%, and three several-fold, mostly as the defect began in another form. At the full cutoff and with opposite finite differences, 12 hops' r²SCAN prefactors moved by 0.08 of a decade (root mean square; 20%), but the harmonic approximation itself wasn't tested. Converged again in cells eight times as large, in r²SCAN at the lower cutoff, 61 barriers moved by 0.10 eV (root mean square; 12% of their mean), and most where the defect rearranges the film widely. Nine more had saddles whose filled level lay over r²SCAN's conduction edge or within 0.3 eV of it, and at least four of those ionised. Even with their electrons kept at the defect, the nine fell by 25% on average (17% in HSE06 at those structures), and two by over 75%. ", "lab_check": "Nothing that this method gives for defects in this film has been checked against measurements. Against six measured amorphous oxides with Sn or Mg, HSE06's gaps were on average 31% too narrow, and HISS's and DD-PBE0's 12 and 15% off (root mean squares). What follows is of the same method in oxides of In, Ga and Zn alone. We found no measured barrier or rate that is known to be this defect's, so these values are unchecked. Models of films' anneals and transistors' drift that were built on like calculations have missed their tests against measurements.", "cell": {"atoms": "Al10 Sn20 Zn40 O95", "side_Å": 12.63, "film's_density_g/cm³": 5.56}, "site": "cell 1, site 70 (Sn2Zn), an O that was chosen at random, apart from its cell's others", "charges": [{"charge": "+2", "start": {"vacant_O_site_in_the_perfect_film,_which_isn't_the_chosen_one": {"its_metals_(and_how_many_O_each_has)": "Sn at 1.98 Å (6 O), Zn at 2.01 Å (5 O), Zn at 2.02 Å (5 O), Zn at 2.49 Å (5 O)", "Bader_charge_e": -1.3, "electron's_potential_energy_over_the_mean_at_O_eV": 0.49}}, "search": "23 relaxations at neighbouring places, 41 NEBs and 48 saddles", "hops": [{"hop": "the vacancy moves", "saddles_on_the_way": 2, "at_the_highest": "a rearrangement on the way", "film's_change": {"furthest_move": "O by 2.14 Å", "move_over_0.5_Å": "2 O, 4 Zn and 1 Sn", "bonds_broken": "6 Zn–O", "bonds_made": "2 Sn–O and 6 Zn–O"}, "saddle": {"its_unstable_mode_moves_most": "O", "moving_O's_metals": "Zn at 1.99 Å (4 O), Zn at 2.04 Å (4 O), Zn at 2.40 Å (4 O), Sn at 2.45 Å (6 O)", "atoms_within_3.5_Å_of_the_moving_O_xyz": "O 0.00 0.00 0.00; Zn -0.11 -1.95 0.41; Zn -0.76 1.17 1.48; Zn -2.12 0.01 -1.11; Sn 2.22 0.39 -0.96; O 0.92 1.20 -2.29; O 0.94 -1.61 2.07; Zn 1.91 0.07 2.03; O 1.05 1.83 2.15; O -1.76 1.77 -1.76; Al -0.17 2.49 -1.84; O 0.23 -3.00 -1.29; O 2.68 -1.48 -1.44; O -1.20 0.14 3.17; O -1.85 2.77 0.91", "imaginary_wavenumber_cm⁻¹": 136}, "end": {"metals_about_the_emptied_site": "Zn4"}, "end_over_the_start_eV": {"r²SCAN": 0.72, "HSE06": 0.69, "DD-PBE0": 0.7, "HISS": 0.82, "HSE06, relaxed": 0.7}, "barrier_eV": {"r²SCAN": 0.95, "HSE06": 0.95, "DD-PBE0": 0.99, "HISS": 1.14, "HSE06, relaxed": 0.97}, "barrier's_range_across_methods": {"eV": 0.19, "percent_of_their_mean": 19}, "zero-point_change_eV": -0.04, "rates": {"100 °C": {"prefactor_THz": 4.4, "log10_of_the_rate_per_second": {"r²SCAN": -0.1, "HSE06": -0.2, "DD-PBE0": -0.7, "HISS": -2.7, "HSE06, relaxed": -0.4}, "range_in_decades": 2.6}, "250 °C": {"prefactor_THz": 3.8, "log10_of_the_rate_per_second": {"r²SCAN": 3.5, "HSE06": 3.4, "DD-PBE0": 3.1, "HISS": 1.6, "HSE06, relaxed": 3.2}, "range_in_decades": 1.8}, "400 °C": {"prefactor_THz": 3.5, "log10_of_the_rate_per_second": {"r²SCAN": 5.5, "HSE06": 5.4, "DD-PBE0": 5.2, "HISS": 4.0, "HSE06, relaxed": 5.3}, "range_in_decades": 1.4}}}, {"hop": "the vacancy moves", "saddles_on_the_way": 2, "film's_change": {"furthest_move": "O by 2.53 Å", "move_over_0.5_Å": "8 O, 3 Zn and 1 Sn", "bonds_broken": "5 Sn–O and 4 Zn–O", "bonds_made": "2 Sn–O and 7 Zn–O"}, "saddle": {"its_unstable_mode_moves_most": "O", "moving_O's_metals": "Zn at 1.91 Å (4 O), Sn at 1.92 Å (4 O)", "atoms_within_3.5_Å_of_the_moving_O_xyz": "O 0.00 0.00 0.00; Zn -1.57 0.35 -1.02; Sn 0.52 0.43 1.79; Sn 1.41 -2.33 0.12; O 2.09 -1.12 -1.36; O 1.72 -1.18 1.80; Zn 2.89 0.67 -0.75; O -3.10 0.02 0.22; O -1.99 -1.23 -2.23; O -0.77 0.05 3.22; O 0.15 0.35 -3.38; O 0.21 -3.27 -1.14; O 1.78 1.75 2.45", "imaginary_wavenumber_cm⁻¹": 80}, "end": {"metals_about_the_emptied_site": "Sn2Zn"}, "end_over_the_start_eV": {"r²SCAN": 0.98, "HSE06": 0.89, "DD-PBE0": 0.87, "HISS": 0.84, "HSE06, relaxed": 0.9}, "barrier_eV": {"r²SCAN": 1.42, "HSE06": 1.36, "DD-PBE0": 1.33, "HISS": 1.24, "HSE06, relaxed": 1.37}, "barrier's_range_across_methods": {"eV": 0.18, "percent_of_their_mean": 13}, "zero-point_change_eV": 0.06, "rates": {"100 °C": {"prefactor_THz": 0.76, "log10_of_the_rate_per_second": {"r²SCAN": -7.3, "HSE06": -6.5, "DD-PBE0": -6.1, "HISS": -4.9, "HSE06, relaxed": -6.6}, "range_in_decades": 2.4}, "250 °C": {"prefactor_THz": 1.1, "log10_of_the_rate_per_second": {"r²SCAN": -1.7, "HSE06": -1.1, "DD-PBE0": -0.8, "HISS": 0.1, "HSE06, relaxed": -1.2}, "range_in_decades": 1.7}, "400 °C": {"prefactor_THz": 1.2, "log10_of_the_rate_per_second": {"r²SCAN": 1.5, "HSE06": 1.9, "DD-PBE0": 2.1, "HISS": 2.8, "HSE06, relaxed": 1.8}, "range_in_decades": 1.3}}}, {"hop": "the vacancy moves", "saddles_on_the_way": 2, "film's_change": {"furthest_move": "O by 2.83 Å", "move_over_0.5_Å": "5 O, 2 Zn and 1 Sn", "bonds_broken": "1 Al–O, 1 Sn–O and 4 Zn–O", "bonds_made": "1 Sn–O and 4 Zn–O"}, "saddle": {"its_unstable_mode_moves_most": "O", "moving_O's_metals": "Zn at 1.93 Å (4 O), Sn at 1.98 Å (5 O), Zn at 2.19 Å (4 O)", "atoms_within_3.5_Å_of_the_moving_O_xyz": "O 0.00 0.00 0.00; Zn -0.53 0.92 1.61; Sn 0.41 1.15 -1.56; Zn 0.05 -1.84 1.18; O -1.46 -0.81 1.87; Zn -2.29 -1.10 -0.05; O 0.84 -0.62 -2.39; O 0.90 2.69 -0.32; O 1.12 0.97 2.64; O -1.84 -2.11 -1.75; O -1.33 2.68 1.62; O -1.20 1.93 -2.57; Sn 2.70 -0.07 2.14; O 1.66 -1.89 2.40", "imaginary_wavenumber_cm⁻¹": 111}, "end": {"metals_about_the_emptied_site": "AlSn2Zn"}, "end_over_the_start_eV": {"r²SCAN": 1.1, "HSE06": 1.12, "DD-PBE0": 1.12, "HISS": 1.18, "HSE06, relaxed": 1.13}, "barrier_eV": {"r²SCAN": 1.67, "HSE06": 1.77, "DD-PBE0": 1.81, "HISS": 1.99, "HSE06, relaxed": 1.78}, "barrier's_range_across_methods": {"eV": 0.32, "percent_of_their_mean": 18}, "zero-point_change_eV": -0.05, "rates": {"100 °C": {"prefactor_THz": 120.0, "log10_of_the_rate_per_second": {"r²SCAN": -8.5, "HSE06": -9.8, "DD-PBE0": -10.4, "HISS": -12.8, "HSE06, relaxed": -10.0}, "range_in_decades": 4.3}, "250 °C": {"prefactor_THz": 110.0, "log10_of_the_rate_per_second": {"r²SCAN": -2.1, "HSE06": -3.0, "DD-PBE0": -3.4, "HISS": -5.1, "HSE06, relaxed": -3.1}, "range_in_decades": 3.1}, "400 °C": {"prefactor_THz": 100.0, "log10_of_the_rate_per_second": {"r²SCAN": 1.5, "HSE06": 0.7, "DD-PBE0": 0.4, "HISS": -0.9, "HSE06, relaxed": 0.7}, "range_in_decades": 2.4}}}]}, {"charge": "0", "start": {"vacant_O_site_in_the_perfect_film": {"its_metals_(and_how_many_O_each_has)": "Sn at 2.01 Å (5 O), Zn at 2.04 Å (4 O), Sn at 2.15 Å (6 O)", "Bader_charge_e": -1.29, "electron's_potential_energy_over_the_mean_at_O_eV": -0.38}, "trapped_electrons": {"of_the_highest_filled_level": "Sn with 4 O has 30% (and gains 1.02 e)"}}, "search": "14 relaxations at neighbouring places, 24 NEBs and 27 saddles", "hops": [{"hop": "the vacancy moves", "saddles_on_the_way": 2, "film's_change": {"furthest_move": "O by 1.74 Å", "move_over_0.5_Å": "3 O, 3 Zn and 1 Sn", "bonds_broken": "3 Sn–O and 1 Zn–O", "bonds_made": "6 Zn–O"}, "saddle": {"its_unstable_mode_moves_most": "O", "moving_O's_metals": "Zn at 1.88 Å (4 O), Zn at 1.91 Å (4 O), Sn at 2.10 Å (4 O)", "atoms_within_3.5_Å_of_the_moving_O_xyz": "O 0.00 0.00 0.00; Zn -1.51 0.11 -1.12; Zn 1.71 0.77 -0.38; Sn -0.42 0.35 2.03; O 1.01 -1.44 1.97; O 1.75 -1.95 -1.26; Sn 0.88 -2.76 0.46; O -0.52 0.04 -2.98; O 2.01 1.02 -2.28; O 1.29 1.28 2.80; O 3.25 0.37 0.76; O 1.52 2.96 -0.66; O -2.37 -1.58 -1.84", "imaginary_wavenumber_cm⁻¹": 63}, "end": {"trapped_electrons": {"of_the_highest_filled_level": "Sn with 4 O has 16% (and gains 0.73 e), Sn with 5 O has 11% (and gains 0.43 e), Zn with 4 O has 4% (and gains -0.03 e)", "closest_of_those_metals": "Sn–Sn at 3.03 Å, against 3.61 in the perfect film"}, "metals_about_the_emptied_site": "Sn2Zn"}, "end_over_the_start_eV": {"r²SCAN": 0.27, "HSE06": 0.29, "DD-PBE0": 0.31, "HISS": 0.41, "HSE06, relaxed": 0.29}, "barrier_eV": {"r²SCAN": 0.75, "HSE06": 0.79, "DD-PBE0": 0.83, "HISS": 1.0, "HSE06, relaxed": 0.79}, "barrier's_range_across_methods": {"eV": 0.25, "percent_of_their_mean": 30}, "zero-point_change_eV": -0.06, "rates": {"100 °C": {"prefactor_THz": 13.0, "log10_of_the_rate_per_second": {"r²SCAN": 2.9, "HSE06": 2.4, "DD-PBE0": 1.9, "HISS": -0.4, "HSE06, relaxed": 2.5}, "range_in_decades": 3.3}, "250 °C": {"prefactor_THz": 9.9, "log10_of_the_rate_per_second": {"r²SCAN": 5.7, "HSE06": 5.4, "DD-PBE0": 5.0, "HISS": 3.4, "HSE06, relaxed": 5.4}, "range_in_decades": 2.4}, "400 °C": {"prefactor_THz": 8.8, "log10_of_the_rate_per_second": {"r²SCAN": 7.3, "HSE06": 7.0, "DD-PBE0": 6.7, "HISS": 5.5, "HSE06, relaxed": 7.1}, "range_in_decades": 1.8}}}], "notes": ["The search went on past any minimum in which its electrons stayed on the same two metals, or in the same lone pair of a Sn, Sb or Ge, and counted that as its own site."]}], "note_on_the_runs": "A run of rough relaxations has up to four, with the time of all and the steps of the longest.", "run_times": ["rough r²SCAN relaxations of a search, in our DFT code, 12 runs (164 atoms): 92 to 1,130 s each on 4 vCPUs (AMD EPYC, Intel Xeon).", "rough r²SCAN bands, with their saddles and descents, in our DFT code, 65 runs (164 atoms): 319 to 7,533 s each on 4 vCPUs (AMD EPYC, Intel Xeon).", "r²SCAN saddle search and single point, in our DFT code, 4 runs (164 atoms): 199 to 472 s each on 8 vCPUs (AMD EPYC, Intel Xeon).", "single points in HSE06, DD-PBE0, HISS, with the search for lower states, in our DFT code, 7 runs (164 atoms): 566 to 1,221 s each on 16 vCPUs (AMD EPYC, Intel Xeon).", "HSE06 saddle search and single point, in our DFT code, 4 runs (164 atoms): 558 to 1,816 s each on 16 vCPUs (AMD EPYC, Intel Xeon).", "r²SCAN relaxation and single point, in our DFT code, 4 runs (164 atoms): 165 to 387 s each on 8 vCPUs (AMD EPYC, Intel Xeon).", "HSE06 relaxation and single point, in our DFT code, 4 runs (164 atoms): 329 to 498 s each on 16 vCPUs (AMD EPYC, Intel Xeon).", "the whole cell's rough r²SCAN force constants, by finite differences, in our DFT code, 7 runs (164 atoms): 154 to 235 s each on one H100.", "single points in HSE06, DD-PBE0, HISS, with the search for lower states, in our DFT code (164 atoms): 1,204 s on 32 vCPUs (AMD EPYC).", "single points in r²SCAN, HSE06, DD-PBE0, HISS, with the search for lower states, in our DFT code, 2 runs (164 atoms): 39 s each on one H100."]}